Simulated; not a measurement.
{"series": "Wet etching by peracetic acid with HF, as an oxidant, with 3 further water molecules: Si–H, with F or SiH₃ on the centre", "what_changes": "the number of SiH₃ groups on the centre", "about": "These values are gathered from the members' own records, and the series may have further members that aren't given here. A pair of members is compared in the methods that have both. The methods disagree on it if two put it in opposite orders, each by more than any stated margin, and it's otherwise too close to tell if one is within that margin. Signs are counted likewise. A percentage is null where the mean size is within the margin. Agreement between methods doesn't show that they're right.", "quantities": [{"quantity": "the free-energy barrier at 25 °C, in kJ/mol, as the largest rise from the separate reactants, their complex or an intermediate", "methods_and_checks": ["Each cluster is a free molecule, whose name gives the bond that breaks after a dash, or as atoms 1 and 2 of its SMILES, and one step's rate isn't a film's etch rate. The functionals' values are def2-TZVPD single points by PySCF 2.15.1, in SMD water unless another continuum is named, on B3LYP-D4's structures, which a learned potential proposed, and with B3LYP-D4's vibrations. Any CCSD(T) is Psi4 1.11's DLPNO, with MP2's correction to the basis limit and ωB97M-V's solvation. The separate reactants are the cluster alone, and the etchant with its waters, each at 1 mol/L but for water, which is pure. Every method's barrier is along the path whose top is the lowest found by ωB97M-V, though it may start from a minimum beside that path, and every method's highest free energy is on that same path, which needn't be the lowest by the other methods. These calculations missed their check against measurements. ωB97M-V's barriers are 13 kJ/mol (17%) off on average for molecules in water, and order 49 of 53 clearly different pairs rightly, but its differences are about as far off as the measured ones are large. Against films' etch rates it's 27 kJ/mol (30%) off for Si, Ge and their compounds, and 44 (54%) too low for metals' oxides. It orders only 24 of 35 clear pairs of films rightly, and wrongly makes nitride faster than silica in dilute HF, and Ge slower than Si in H₂O₂.", "In our oxidations by peroxides, ωB97M-V is on average 14 kJ/mol (about 12% of the barrier) above CCSD(T) at 100 highest saddles whose O–O is over 1.7 Å, by up to 49, but on average level with it at 292 shorter ones. So a barrier with a long O–O is probably too high, and its choice between two mechanisms with unlike O–O lengths is unreliable.", "The products' complex is the lowest oxidised form that was found, which may lie further steps beyond the last saddle.", "The etchant's parts start together, and the cost of bringing them together from a dilute bath is left out."], "members": [{"member": "SiF₃–H", "note": "Oxidation in several steps. Its zero leaves out the coming together of C₂H₄O₃ and HF from a dilute bath, whose free energy is +7 kJ/mol by ωB97M-V at 1 mol/L, from three waters round each.", "ωB97M-V": 74.8, "LC-ωPBE-D3(BJ)": 89.6, "ωB97M-V in C-PCM": 86.8}, {"member": "Si(SiH₃)F₂–H", "note": "Oxidation in several steps. Its zero leaves out the coming together of C₂H₄O₃ and HF from a dilute bath, whose free energy is +7 kJ/mol by ωB97M-V at 1 mol/L, from three waters round each.", "ωB97M-V": 77.7, "PBE0-D3(BJ)": 58.4, "r²SCAN-D4": 26.9, "LC-ωPBE-D3(BJ)": 91.1, "ωB97M-V in C-PCM": 88.1}, {"member": "Si(SiH₃)₂F–H", "note": "Oxidation in several steps. Its zero leaves out the coming together of C₂H₄O₃ and HF from a dilute bath, whose free energy is +7 kJ/mol by ωB97M-V at 1 mol/L, from three waters round each.", "ωB97M-V": 99.1, "PBE0-D3(BJ)": 79.2, "r²SCAN-D4": 45.9, "LC-ωPBE-D3(BJ)": 113.3, "ωB97M-V in C-PCM": 107.9}, {"member": "Si(SiH₃)₃–H", "note": "Oxidation in one step. Its zero leaves out the coming together of C₂H₄O₃ and HF from a dilute bath, whose free energy is +7 kJ/mol by ωB97M-V at 1 mol/L, from three waters round each. Its record lists a doubt.", "ωB97M-V": 140.5, "PBE0-D3(BJ)": 107.1, "r²SCAN-D4": 74.8, "LC-ωPBE-D3(BJ)": 157.0, "ωB97M-V in C-PCM": 147.6}]}, {"quantity": "the path's highest free energy above the separate reactants at 25 °C, in kJ/mol", "methods_and_checks": ["Each cluster is a free molecule, whose name gives the bond that breaks after a dash, or as atoms 1 and 2 of its SMILES, and one step's rate isn't a film's etch rate. The functionals' values are def2-TZVPD single points by PySCF 2.15.1, in SMD water unless another continuum is named, on B3LYP-D4's structures, which a learned potential proposed, and with B3LYP-D4's vibrations. Any CCSD(T) is Psi4 1.11's DLPNO, with MP2's correction to the basis limit and ωB97M-V's solvation. The separate reactants are the cluster alone, and the etchant with its waters, each at 1 mol/L but for water, which is pure. Every method's barrier is along the path whose top is the lowest found by ωB97M-V, though it may start from a minimum beside that path, and every method's highest free energy is on that same path, which needn't be the lowest by the other methods. These calculations missed their check against measurements. ωB97M-V's barriers are 13 kJ/mol (17%) off on average for molecules in water, and order 49 of 53 clearly different pairs rightly, but its differences are about as far off as the measured ones are large. Against films' etch rates it's 27 kJ/mol (30%) off for Si, Ge and their compounds, and 44 (54%) too low for metals' oxides. It orders only 24 of 35 clear pairs of films rightly, and wrongly makes nitride faster than silica in dilute HF, and Ge slower than Si in H₂O₂.", "In our oxidations by peroxides, ωB97M-V is on average 14 kJ/mol (about 12% of the barrier) above CCSD(T) at 100 highest saddles whose O–O is over 1.7 Å, by up to 49, but on average level with it at 292 shorter ones. So a barrier with a long O–O is probably too high, and its choice between two mechanisms with unlike O–O lengths is unreliable.", "The products' complex is the lowest oxidised form that was found, which may lie further steps beyond the last saddle.", "The etchant's parts start together, and the cost of bringing them together from a dilute bath is left out."], "members": [{"member": "SiF₃–H", "ωB97M-V": 72.3, "LC-ωPBE-D3(BJ)": 88.6, "ωB97M-V in C-PCM": 86.8}, {"member": "Si(SiH₃)F₂–H", "ωB97M-V": 77.7, "PBE0-D3(BJ)": 58.4, "r²SCAN-D4": 26.9, "LC-ωPBE-D3(BJ)": 91.1, "ωB97M-V in C-PCM": 88.1}, {"member": "Si(SiH₃)₂F–H", "ωB97M-V": 99.1, "PBE0-D3(BJ)": 79.2, "r²SCAN-D4": 45.9, "LC-ωPBE-D3(BJ)": 113.3, "ωB97M-V in C-PCM": 107.9}, {"member": "Si(SiH₃)₃–H", "ωB97M-V": 140.5, "PBE0-D3(BJ)": 107.1, "r²SCAN-D4": 74.8, "LC-ωPBE-D3(BJ)": 157.0, "ωB97M-V in C-PCM": 147.6}]}]}